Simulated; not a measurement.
{"formula": "LaMn6As4", "space_group": "P-6m2", "property": "magnetic ground state among collinear orders", "method": {"name": "r²SCAN", "program": "dft", "known_error": "On metals of V to Ni other than oxides and halides in our tests, it told rightly whether a magnet has a net moment or is an antiferromagnet in 82 of 96, made strong magnets' net moments 14% too large on average, and gave moments to 13 of 22 that have no magnetic order. Its competing phases and elements may have used any of our builds. Put on one zero, their energies agreed within 0.13 meV per atom in nine of ten, but about one magnetic run in fifty ended in another state."}, "notes": ["The moments are spins alone, and a site's is that within a sphere whose radius is about 0.4 of its atom's shortest bond.", "A label such as Mn1 counts that element's sites, in the structure's order.", "The polarisation is averaged over about 0.1 eV.", "Moments that are too large can reverse the polarisation's sign, as they do in iron.", "In our tests r²SCAN made most magnetic metals' net moments too large, a few by over half. A weak moment can be several times too large, and even a large one may not be real.", "r²SCAN's large moments on Mn made several metals' volumes over 5% too large in our tests."], "caution": "Some of these results are doubtful; see the notes after them.", "values": {"magnetic_order": "ferrimagnetic", "kind_of_order_is_decided_in_this_method": true, "net_moment_μB_per_formula_unit": 0.75, "magnetisation_T": 0.045, "site_moments_μB": {"Mn1": [3.97, -3.85], "Mn2": [3.67, -3.58], "As2": [0.04, 0.0]}, "spin_polarisation_at_fermi_level_percent": 8, "list_of_orders": [{"order": "the ground state's order (spins opposed in 2/3 of the Mn2–Mn2 pairs at 2.88 Å, 2/3 of the Mn1–Mn1 pairs at 2.91 Å, 1/3 of the Mn1–Mn2 pairs at 3.06 Å and all at 4.78 Å)", "energy_meV_per_magnetic_atom": -147}, {"order": "spins opposed in 2/3 of the Mn2–Mn2 pairs at 2.88 Å, 2/3 of the Mn1–Mn1 pairs at 2.91 Å, 1/3 of the Mn1–Mn2 pairs at 3.06 Å and 2/3 at 4.78 Å", "energy_meV_per_magnetic_atom": -131}, {"order": "spins opposed in none of the Mn2–Mn2 pairs at 2.88 Å, none of the Mn1–Mn1 pairs at 2.91 Å, all of the Mn1–Mn2 pairs at 3.06 Å and all at 4.78 Å", "energy_meV_per_magnetic_atom": -115}, {"order": "parallel spins", "energy_meV_per_magnetic_atom": 0}]}, "structure": {"cell": {"a": 7.537, "c": 3.919}, "sites": [["La", "1a", 0, 0, 0], ["Mn", "3j", 0.5378, 0.4622, 0], ["Mn", "3k", 0.2071, 0.7929, 0.5], ["As", "1c", "1/3", "2/3", 0], ["As", "3k", 0.8195, 0.1805, 0.5]], "relaxed_in": "r²SCAN", "starting_structure": "a guess, made by putting other elements into a known structure and scaling its cell"}, "ground_state": {"method": "r²SCAN", "program": "dft", "energy_above_hull_meV_per_atom": 94}, "notes_on_the_results": {"notes": ["By their coarse meshes of k-points, the list's energies can be several meV off.", "Spins are opposed in 2/3 of the Mn2–Mn2 pairs at 2.85 Å and in 2/3 of the Mn1–Mn1 pairs at 2.91 Å.", "This is the lowest state found from 14 collinear starts. The list's distances and energies, per Mn, are from rougher runs with fewer k-points, on the structure relaxed from parallel spins. With the two compared states relaxed and with the full k-points, this state lies 155 meV per Mn below parallel spins. The list leaves out further states, from −113 up.", "By our own fit to the orders' energies, the couplings compete. So a non-collinear order, which this search leaves out, is likely to be lower.", "In its magnetic order, a distortion strains the crystal by up to 0.4% and shifts atoms by up to 0.03 Å, which is averaged out in the structure that is given."]}}